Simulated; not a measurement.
{"material": "Pca2₁ ZrO₂(110) on P2₁/c As₂Se₃(010)", "family": "junctions of semiconductors and insulators", "design": {"substrate": "As2Se3", "film": "ZrO2 Pca2_1", "fit": 1}, "method": "One abrupt interface between two stoichiometric slabs in vacuum, at 0 K, with the film strained to the substrate. Indices are on the axes of each space group's standard setting. Each crystal was relaxed beforehand in r²SCAN+rVV10 in VASP. The learned potential PET-MAD ranked its faces and endings, and with D3 chose the arrangement, and but for magnetic metals and some other magnets set the film's thinning and inner displacements and each slab's far face, which DFT holds as they are. r²SCAN+rVV10 in our DFT code (PAW, 480 eV, dipole correction) relaxed up to 6 Å on each side of the interface, and the same atoms of each slab alone, for up to three pairs of endings. The values are those of the pair with the highest work of separation less the cost of its two cuts, which is the potential's less what the bare slabs gain in DFT. Band edges are those of the unstrained bulk crystals in HSE06, plus any spin–orbit shift from r²SCAN in VASP, lined up by the atoms' potentials in each slab's middle, and followed to the interface along any field there.", "check_against_measurements": {"summary": "The valence offsets were compared with published measurements on 103 pairs, whatever face was measured, and the conduction offsets on 40, many of them derived from measured gaps. They were 0.91 and 0.93 eV off (root mean square). Half of the valence offsets were within 0.38 eV, but 19 missed by over 1 eV, and the worst by 3.9 eV. Sorted afterwards, those with a face that is said to be made neutral by a partly filled plane, or with a warning of a field, did no better than predicting no change, and those with a gap of over 6 eV were about 1.2 eV off. The work and the dipole are unchecked. About a fifth of the library was added after this comparison: most of its magnets, ordered alloys and semimetals, every crystal of over 24 atoms, and those with Pr, Nd or a noble gas.", "properties": {"valence offset": {"bar": "missed, with a mean error in a change of 0.92 eV, against a bar of 0.35 and 1.76 for predicting no change", "least_change_taken_as_resolved": "0.95 eV"}, "conduction offset": {"bar": "missed, with a mean error in a change of 0.70 eV, against a bar of 0.35 and 1.42 for predicting no change", "least_change_taken_as_resolved": "0.95 eV"}}}, "warnings": ["Nothing tests how far the two crystals would react in time, or whether this interface could be grown. Other faces, endings or oxygen contents can give very different values."], "caution": "Some of these results are doubtful; see the notes after them.", "substrate": {"formula": "As2Se3", "space_group": "P2_1/c", "lattice_lengths_A": [4.306, 9.982, 12.828], "face": "(010)", "cells_in_the_ending": 1, "outer_planes_before_relaxing": "Se₂, As₂Se at 1.0 Å, As₂Se at 2.2 Å, Se₂ at 3.0 Å", "on_the_relaxed_bare_face": "each element's outermost atom lies at a depth of 0.0 Å for Se and 0.8 Å for As", "hse06_gap_eV": 1.96, "r2scan_rvv10_gap_without_spin_orbit_coupling_eV": 1.47, "spin_orbit_coupling_included": true, "bare_ionisation_energy_eV": 5.66, "bare_electron_affinity_eV": 3.69}, "film": {"formula": "ZrO2", "space_group": "Pca2_1", "lattice_lengths_A": [5.272, 5.064, 5.085], "face": "(110)", "cells_in_the_ending": 1, "outer_planes_before_relaxing": "O, Zr₂O at 0.6 Å, O₂ at 0.9 Å, ZrO₃ at 2.4 Å", "on_the_relaxed_bare_face": "each element's outermost atom lies at a depth of 0.0 Å for O and 0.8 Å for Zr", "note": "The lattice lengths are the unstrained crystal's, and the bare levels the strained film's.", "hse06_gap_eV": 5.5, "r2scan_rvv10_gap_without_spin_orbit_coupling_eV": 4.39, "spin_orbit_coupling_included": true, "bare_ionisation_energy_eV": 7.07, "bare_electron_affinity_eV": 1.57}, "fit": "3 cells of ZrO₂(110) on 2 of As₂Se₃(010), with [1-11] along [100], in 104.4 Å² and 280 atoms; the film is strained by −2.9% and −3.5% in the plane and +2.7% along its normal", "values": {"valence_offset_eV": -1.8, "conduction_offset_eV": 1.73, "work_of_separation_J_per_m2": 0.45, "shortest_distance_across_A": 1.92, "interface_dipole_eV": -0.39, "alignment": "straddling (type I), with the lower conduction edge in As₂Se₃ and the higher valence edge in As₂Se₃"}, "standard_errors": {}, "definitions": {"valence_offset_eV": "The film's valence edge less the substrate's.", "conduction_offset_eV": "The film's conduction edge less the substrate's.", "work_of_separation_J_per_m2": "The energy to part the interface into two relaxed slabs, with the film still strained.", "shortest_distance_across_A": "The shortest distance between an atom of the substrate and one of the film.", "interface_dipole_eV": "How far joining raises the film's levels against the substrate's, from where a common vacuum level puts them."}, "search": ["the learned potential PET-MAD, with D3's dispersion, relaxed 32 placings of 2 pairs of endings, and has a work of separation of 0.48 J/m² for this one", "As₂Se₃ ends, before relaxing and in one cell of its face, in Se₂, As₂Se at 1.0 Å, As₂Se at 2.2 Å, Se₂ at 3.0 Å", "ZrO₂ ends, before relaxing and in one cell of its face, in O, Zr₂O at 0.6 Å, O₂ at 0.9 Å, ZrO₃ at 2.4 Å"], "other_endings": ["in the same DFT with ZrO₂ ending in ZrO₃, Zr at 0.4 Å, O at 0.9 Å, O at 1.3 Å, which ranks 0.11 J/m² behind: valence offset −1.01 eV, conduction offset +2.53 eV, dipole +0.16 eV and work of separation 0.48 J/m², with a bare ionisation energy of 6.83 eV for ZrO₂ and O–Se nearest across (its joined cell's furthest atom, of O, moved 0.47 Å)"], "bonding": "shortest distance across 1.92 Å (O–As, the film's atom first); contacts within 1.17 times their covalent radii and 0.7 Å of both atoms' shortest: O–As 1.0 per nm² at 1.92 Å, Zr–Se 3.8 per nm² at 3.03–3.18 Å", "structure": {"cell_A": [[8.613, 0.0, 0.0], [-0.109, 12.122, 0.0], [0.0, 0.0, 57.6]], "symbols": "Se Se As As Se Se As As Se Se Se Se As As Se Se As As Se Se Se Se As As Se Se As As Se Se Se Se As As Se Se As As Se Se Se Se As As Se Se As As Se Se Se Se As As Se Se As As Se Se Se Se As As Se Se As As Se Se Se Se As As Se Se As As Se Se Se Se As As Se Se As As Se Se Se Se As As Se Se As As Se Se O Zr Zr O O O O O O Zr Zr O O Zr Zr O O O O O O Zr Zr O O Zr Zr O O O O O O Zr Zr O O Zr Zr O O O O O O Zr Zr O O Zr Zr O O O O O O Zr Zr O O Zr Zr O O O O O O Zr Zr O O Zr Zr O O O O O O Zr Zr O O Zr Zr O O O O O O Zr Zr O O Zr Zr O O O O O O Zr Zr O O Zr Zr O O O O O O Zr Zr O O Zr Zr O O O O O O Zr Zr O O Zr Zr O O O O O O Zr Zr O O Zr Zr O O O O O O Zr Zr O O Zr Zr O O O O O O Zr Zr O O Zr Zr O O O O O O Zr Zr O", "substrate_atoms": 100, "positions_from_the_learned_potential_A": [[2.31, 10.37, 7.03], [2.38, 4.96, 7.18], [3.85, 12.05, 7.87], [3.94, 3.3, 8.02], [0.33, 7.64, 8.07], [2.53, 1.57, 9.01], [1.75, 9.35, 9.11], [1.75, 6.02, 9.23], [0.17, 11.0, 9.93], [0.22, 4.33, 10.11], [4.12, 7.92, 12.01], [4.18, 1.18, 12.29], [2.62, 6.2, 12.86], [2.61, 2.86, 13.08], [1.81, 10.65, 13.12], [4.01, 4.59, 14.08], [0.4, 8.92, 14.13], [0.52, 0.13, 14.35], [1.97, 7.25, 14.91], [2.02, 1.86, 15.19], [2.17, 10.26, 17.0], [2.23, 4.88, 17.29], [3.68, 11.99, 17.85], [3.8, 3.2, 18.07], [0.18, 7.53, 18.11], [2.39, 1.47, 19.07], [1.59, 9.26, 19.12], [1.58, 5.93, 19.34], [0.02, 10.94, 19.9], [0.07, 4.2, 20.19], [4.12, 7.92, 21.99], [4.18, 1.18, 22.28], [2.62, 6.2, 22.84], [2.61, 2.86, 23.06], [1.81, 10.65, 23.1], [4.01, 4.59, 24.06], [0.4, 8.92, 24.11], [0.52, 0.13, 24.33], [1.97, 7.25, 24.89], [2.02, 1.86, 25.18], [2.1, 9.84, 27.58], [2.28, 4.85, 27.28], [3.59, 11.78, 27.8], [3.77, 3.19, 27.85], [0.31, 7.4, 29.81], [2.4, 1.39, 28.93], [1.73, 9.4, 29.93], [1.95, 5.5, 29.98], [-0.02, 11.05, 30.3], [0.24, 3.79, 30.16], [6.62, 10.37, 7.03], [6.69, 4.96, 7.18], [8.16, 12.05, 7.87], [8.25, 3.3, 8.02], [4.64, 7.64, 8.07], [6.84, 1.57, 9.01], [6.05, 9.35, 9.11], [6.05, 6.02, 9.23], [4.48, 11.0, 9.93], [4.52, 4.33, 10.11], [8.43, 7.92, 12.01], [8.48, 1.18, 12.29], [6.92, 6.2, 12.86], [6.91, 2.86, 13.08], [6.11, 10.65, 13.12], [8.32, 4.59, 14.08], [4.71, 8.92, 14.13], [4.82, 0.13, 14.35], [6.28, 7.25, 14.91], [6.33, 1.86, 15.19], [6.48, 10.26, 17.0], [6.53, 4.88, 17.29], [7.99, 11.99, 17.85], [8.1, 3.2, 18.07], [4.49, 7.53, 18.11], [6.7, 1.47, 19.07], [5.9, 9.26, 19.12], [5.89, 5.93, 19.34], [4.33, 10.94, 19.9], [4.38, 4.2, 20.19], [8.43, 7.92, 21.99], [8.48, 1.18, 22.28], [6.92, 6.2, 22.84], [6.91, 2.86, 23.06], [6.11, 10.65, 23.1], [8.32, 4.59, 24.06], [4.71, 8.92, 24.11], [4.82, 0.13, 24.33], [6.28, 7.25, 24.89], [6.33, 1.86, 25.18], [6.65, 10.0, 27.35], [6.7, 4.99, 27.39], [8.11, 11.84, 28.03], [8.3, 3.21, 27.9], [4.49, 7.45, 28.66], [6.75, 1.46, 28.77], [5.88, 9.26, 29.52], [6.07, 5.77, 29.55], [4.52, 11.22, 29.94], [4.61, 3.9, 30.15], [6.82, 5.08, 50.57], [8.55, 4.35, 49.73], [5.54, 6.24, 49.58], [2.13, 4.17, 49.68], [0.4, 6.27, 49.43], [0.66, 2.23, 49.61], [6.6, 7.06, 48.04], [7.75, 4.13, 47.97], [5.22, 5.01, 47.95], [3.04, 5.05, 47.97], [0.11, 7.07, 47.64], [1.34, 5.51, 47.01], [1.04, 2.68, 46.78], [5.77, 6.15, 46.1], [0.01, 4.17, 45.95], [7.86, 6.2, 45.84], [3.23, 4.17, 45.79], [6.52, 4.11, 45.77], [0.96, 4.99, 44.28], [2.15, 1.9, 44.26], [8.26, 2.92, 44.19], [0.32, 6.96, 44.07], [3.11, 4.98, 43.93], [7.12, 7.42, 43.33], [6.88, 4.58, 42.97], [0.18, 4.02, 42.37], [5.83, 6.12, 42.23], [2.25, 4.11, 42.11], [0.44, 6.11, 42.04], [0.91, 2.01, 42.02], [6.8, 6.92, 40.53], [7.99, 3.84, 40.51], [5.49, 4.86, 40.44], [3.32, 4.86, 40.32], [0.33, 6.92, 40.18], [1.52, 5.32, 39.58], [1.27, 2.48, 39.22], [6.02, 5.96, 38.62], [0.22, 4.02, 38.48], [8.09, 6.05, 38.36], [3.44, 4.01, 38.29], [6.75, 3.95, 38.27], [1.2, 4.82, 36.77], [5.21, 5.8, 36.75], [8.49, 2.76, 36.71], [0.54, 6.81, 36.6], [3.36, 4.81, 36.44], [7.39, 7.29, 35.78], [7.13, 4.48, 35.55], [0.39, 3.86, 34.89], [6.09, 5.94, 34.65], [2.49, 3.92, 34.57], [0.75, 5.99, 34.54], [1.1, 1.87, 34.5], [7.04, 6.8, 32.96], [8.16, 3.84, 33.12], [5.62, 4.76, 32.94], [3.63, 4.58, 32.95], [0.62, 6.93, 32.81], [1.99, 5.44, 31.9], [3.99, 1.04, 50.57], [5.72, 0.31, 49.73], [2.7, 2.2, 49.58], [7.91, 0.12, 49.68], [6.18, 2.23, 49.43], [6.33, 10.31, 49.61], [3.77, 3.02, 48.04], [4.92, 0.08, 47.97], [2.38, 0.97, 47.95], [0.21, 1.01, 47.97], [5.89, 3.03, 47.64], [7.12, 1.47, 47.01], [6.71, 10.76, 46.78], [2.94, 2.11, 46.1], [5.79, 0.13, 45.95], [5.02, 2.16, 45.84], [0.39, 0.13, 45.79], [3.69, 0.07, 45.77], [6.74, 0.94, 44.28], [7.82, 9.98, 44.26], [5.32, 11.01, 44.19], [6.09, 2.92, 44.07], [0.27, 0.94, 43.93], [4.29, 3.38, 43.33], [4.04, 0.54, 42.97], [5.85, 12.1, 42.37], [2.99, 2.08, 42.23], [8.03, 0.07, 42.11], [6.22, 2.07, 42.04], [6.58, 10.09, 42.02], [3.97, 2.88, 40.53], [5.04, 11.92, 40.51], [2.66, 0.82, 40.44], [0.49, 0.82, 40.32], [6.11, 2.88, 40.18], [7.29, 1.28, 39.58], [6.94, 10.56, 39.22], [3.19, 1.92, 38.62], [5.89, 12.1, 38.48], [5.26, 2.01, 38.36], [0.5, 12.09, 38.29], [3.81, 12.03, 38.27], [6.97, 0.79, 36.78], [2.37, 1.77, 36.75], [5.54, 10.84, 36.71], [6.32, 2.77, 36.6], [0.52, 0.79, 36.45], [4.54, 3.24, 35.78], [4.28, 0.42, 35.53], [6.06, 11.95, 34.9], [3.24, 1.87, 34.63], [8.16, 12.0, 34.6], [6.55, 1.95, 34.58], [6.77, 9.96, 34.55], [4.29, 2.69, 33.02], [5.22, 11.84, 33.11], [2.76, 0.72, 32.89], [0.71, 0.57, 32.94], [6.51, 2.75, 32.79], [7.73, 1.35, 32.03], [1.04, 9.12, 50.57], [2.77, 8.39, 49.73], [8.37, 10.28, 49.58], [4.96, 8.21, 49.68], [3.23, 10.31, 49.43], [3.49, 6.27, 49.61], [0.82, 11.11, 48.04], [1.98, 8.17, 47.97], [8.05, 9.05, 47.95], [5.88, 9.09, 47.97], [2.94, 11.11, 47.64], [4.17, 9.55, 47.01], [3.88, 6.72, 46.78], [-0.01, 10.19, 46.1], [2.84, 8.22, 45.95], [2.08, 10.25, 45.84], [6.06, 8.21, 45.79], [0.74, 8.15, 45.77], [3.8, 9.03, 44.28], [4.98, 5.94, 44.26], [2.49, 6.96, 44.19], [3.15, 11.0, 44.07], [5.94, 9.03, 43.93], [1.34, 11.46, 43.33], [1.1, 8.62, 42.97], [3.02, 8.06, 42.37], [0.05, 10.16, 42.23], [5.09, 8.16, 42.11], [3.27, 10.15, 42.04], [3.75, 6.05, 42.02], [1.03, 10.97, 40.53], [2.21, 7.88, 40.51], [8.33, 8.9, 40.44], [6.16, 8.9, 40.32], [3.17, 10.96, 40.18], [4.35, 9.36, 39.58], [4.1, 6.52, 39.22], [0.24, 10.0, 38.62], [3.06, 8.06, 38.48], [2.31, 10.09, 38.36], [6.28, 8.05, 38.29], [0.97, 7.99, 38.27], [4.03, 8.86, 36.79], [8.05, 9.85, 36.76], [2.71, 6.79, 36.69], [3.38, 10.85, 36.6], [6.18, 8.87, 36.46], [1.61, 11.33, 35.79], [1.34, 8.51, 35.54], [3.22, 7.9, 34.88], [0.31, 9.98, 34.67], [5.31, 7.96, 34.64], [3.59, 10.01, 34.58], [3.95, 5.91, 34.48], [1.33, 10.78, 33.01], [2.34, 7.88, 33.09], [8.42, 8.84, 32.94], [6.35, 8.7, 33.0], [3.52, 10.85, 32.8], [4.75, 9.32, 32.04]], "relaxed_positions_A": [[2.31, 10.37, 7.03], [2.38, 4.96, 7.18], [3.85, 12.05, 7.87], [3.94, 3.3, 8.02], [0.33, 7.64, 8.07], [2.53, 1.57, 9.01], [1.75, 9.35, 9.11], [1.75, 6.02, 9.23], [0.17, 11.0, 9.93], [0.22, 4.33, 10.11], [4.12, 7.92, 12.01], [4.18, 1.18, 12.29], [2.62, 6.2, 12.86], [2.61, 2.86, 13.08], [1.81, 10.65, 13.12], [4.01, 4.59, 14.08], [0.4, 8.92, 14.13], [0.52, 0.13, 14.35], [1.97, 7.25, 14.91], [2.02, 1.86, 15.19], [2.17, 10.26, 17.0], [2.23, 4.88, 17.29], [3.68, 11.99, 17.85], [3.8, 3.2, 18.07], [0.18, 7.53, 18.11], [2.39, 1.47, 19.07], [1.59, 9.26, 19.12], [1.58, 5.93, 19.34], [0.02, 10.94, 19.9], [0.07, 4.2, 20.19], [4.12, 7.92, 21.99], [4.18, 1.18, 22.28], [2.62, 6.2, 22.84], [2.61, 2.86, 23.06], [1.81, 10.65, 23.1], [4.01, 4.59, 24.06], [0.4, 8.92, 24.11], [0.52, 0.13, 24.33], [1.97, 7.25, 24.89], [2.02, 1.86, 25.18], [2.09, 9.84, 27.58], [2.24, 4.86, 27.26], [3.57, 11.79, 27.81], [3.72, 3.19, 27.81], [0.31, 7.41, 29.82], [2.38, 1.4, 28.93], [1.72, 9.41, 29.94], [1.95, 5.48, 29.96], [-0.05, 11.05, 30.28], [0.21, 3.79, 30.16], [6.62, 10.37, 7.03], [6.69, 4.96, 7.18], [8.16, 12.05, 7.87], [8.25, 3.3, 8.02], [4.64, 7.64, 8.07], [6.84, 1.57, 9.01], [6.05, 9.35, 9.11], [6.05, 6.02, 9.23], [4.48, 11.0, 9.93], [4.52, 4.33, 10.11], [8.43, 7.92, 12.01], [8.48, 1.18, 12.29], [6.92, 6.2, 12.86], [6.91, 2.86, 13.08], [6.11, 10.65, 13.12], [8.32, 4.59, 14.08], [4.71, 8.92, 14.13], [4.82, 0.13, 14.35], [6.28, 7.25, 14.91], [6.33, 1.86, 15.19], [6.48, 10.26, 17.0], [6.53, 4.88, 17.29], [7.99, 11.99, 17.85], [8.1, 3.2, 18.07], [4.49, 7.53, 18.11], [6.7, 1.47, 19.07], [5.9, 9.26, 19.12], [5.89, 5.93, 19.34], [4.33, 10.94, 19.9], [4.38, 4.2, 20.19], [8.43, 7.92, 21.99], [8.48, 1.18, 22.28], [6.92, 6.2, 22.84], [6.91, 2.86, 23.06], [6.11, 10.65, 23.1], [8.32, 4.59, 24.06], [4.71, 8.92, 24.11], [4.82, 0.13, 24.33], [6.28, 7.25, 24.89], [6.33, 1.86, 25.18], [6.61, 10.0, 27.31], [6.67, 4.98, 27.38], [8.09, 11.83, 28.01], [8.29, 3.23, 27.89], [4.44, 7.44, 28.56], [6.73, 1.46, 28.76], [5.85, 9.24, 29.46], [5.99, 5.78, 29.53], [4.51, 11.22, 29.93], [4.56, 3.9, 30.13], [6.82, 5.08, 50.58], [8.55, 4.36, 49.73], [5.54, 6.25, 49.58], [2.13, 4.17, 49.68], [0.4, 6.27, 49.43], [0.66, 2.23, 49.61], [6.6, 7.07, 48.04], [7.76, 4.13, 47.97], [5.22, 5.01, 47.95], [3.04, 5.05, 47.97], [0.11, 7.07, 47.64], [1.34, 5.51, 47.02], [1.05, 2.68, 46.78], [5.77, 6.15, 46.1], [0.01, 4.18, 45.95], [7.86, 6.21, 45.84], [3.23, 4.17, 45.8], [6.52, 4.12, 45.77], [0.97, 4.99, 44.28], [2.15, 1.91, 44.26], [8.27, 2.93, 44.19], [0.32, 6.97, 44.07], [3.11, 4.99, 43.93], [7.12, 7.42, 43.33], [6.88, 4.58, 42.97], [0.18, 4.03, 42.37], [5.83, 6.12, 42.23], [2.25, 4.12, 42.11], [0.44, 6.11, 42.04], [0.91, 2.01, 42.02], [6.81, 6.93, 40.53], [7.99, 3.85, 40.51], [5.49, 4.87, 40.44], [3.32, 4.86, 40.32], [0.33, 6.93, 40.18], [1.52, 5.32, 39.58], [1.27, 2.48, 39.22], [6.02, 5.96, 38.62], [0.22, 4.02, 38.48], [8.09, 6.06, 38.36], [3.45, 4.01, 38.29], [6.75, 3.95, 38.27], [1.21, 4.82, 36.78], [5.21, 5.82, 36.75], [8.49, 2.75, 36.71], [0.55, 6.81, 36.59], [3.35, 4.81, 36.44], [7.4, 7.31, 35.77], [7.14, 4.49, 35.57], [0.4, 3.86, 34.89], [6.1, 5.93, 34.66], [2.49, 3.91, 34.56], [0.77, 5.99, 34.55], [1.1, 1.86, 34.49], [7.06, 6.79, 32.98], [8.15, 3.87, 33.13], [5.63, 4.76, 32.95], [3.64, 4.58, 32.95], [0.62, 6.92, 32.8], [2.02, 5.45, 31.88], [3.99, 1.04, 50.58], [5.72, 0.32, 49.73], [2.71, 2.21, 49.58], [7.91, 0.13, 49.68], [6.18, 2.23, 49.43], [6.33, 10.31, 49.61], [3.77, 3.03, 48.04], [4.92, 0.09, 47.97], [2.39, 0.97, 47.95], [0.21, 1.01, 47.97], [5.89, 3.03, 47.64], [7.12, 1.47, 47.02], [6.72, 10.76, 46.78], [2.94, 2.11, 46.1], [5.79, 0.14, 45.95], [5.02, 2.17, 45.84], [0.4, 0.13, 45.8], [3.69, 0.08, 45.77], [6.74, 0.95, 44.28], [7.82, 9.99, 44.26], [5.32, 11.01, 44.19], [6.1, 2.93, 44.07], [0.27, 0.95, 43.93], [4.29, 3.38, 43.33], [4.05, 0.54, 42.97], [5.85, 12.11, 42.37], [3.0, 2.08, 42.23], [8.03, 0.08, 42.11], [6.22, 2.07, 42.04], [6.58, 10.09, 42.02], [3.97, 2.89, 40.53], [5.05, 11.93, 40.51], [2.66, 0.83, 40.44], [0.49, 0.82, 40.32], [6.11, 2.89, 40.18], [7.3, 1.28, 39.58], [6.94, 10.56, 39.22], [3.19, 1.92, 38.62], [5.89, 12.1, 38.48], [5.26, 2.02, 38.36], [0.5, 12.09, 38.29], [3.81, 12.03, 38.27], [6.98, 0.78, 36.79], [2.38, 1.78, 36.75], [5.55, 10.84, 36.72], [6.32, 2.77, 36.59], [0.52, 0.78, 36.44], [4.55, 3.26, 35.78], [4.3, 0.44, 35.55], [6.06, 11.95, 34.89], [3.24, 1.87, 34.63], [8.16, 12.0, 34.58], [6.57, 1.95, 34.58], [6.78, 9.95, 34.55], [4.3, 2.69, 33.03], [5.21, 11.87, 33.12], [2.77, 0.71, 32.91], [0.73, 0.56, 32.92], [6.51, 2.75, 32.79], [7.75, 1.38, 32.04], [1.05, 9.12, 50.58], [2.77, 8.4, 49.73], [8.38, 10.29, 49.58], [4.97, 8.21, 49.68], [3.24, 10.31, 49.43], [3.5, 6.27, 49.61], [0.82, 11.11, 48.04], [1.98, 8.17, 47.97], [8.05, 9.05, 47.95], [5.88, 9.09, 47.97], [2.94, 11.11, 47.64], [4.17, 9.55, 47.02], [3.88, 6.72, 46.78], [-0.01, 10.19, 46.1], [2.84, 8.22, 45.95], [2.08, 10.25, 45.84], [6.06, 8.21, 45.8], [0.74, 8.16, 45.77], [3.8, 9.03, 44.28], [4.98, 5.95, 44.26], [2.49, 6.97, 44.19], [3.15, 11.01, 44.07], [5.94, 9.03, 43.93], [1.35, 11.46, 43.33], [1.1, 8.62, 42.97], [3.02, 8.07, 42.37], [0.05, 10.16, 42.23], [5.09, 8.16, 42.11], [3.28, 10.15, 42.04], [3.75, 6.05, 42.02], [1.03, 10.97, 40.53], [2.21, 7.89, 40.51], [8.33, 8.91, 40.44], [6.16, 8.91, 40.32], [3.17, 10.97, 40.18], [4.35, 9.36, 39.58], [4.11, 6.52, 39.22], [0.24, 10.01, 38.62], [3.06, 8.06, 38.48], [2.32, 10.1, 38.36], [6.28, 8.05, 38.29], [0.98, 7.99, 38.27], [4.03, 8.86, 36.79], [8.05, 9.86, 36.76], [2.72, 6.79, 36.7], [3.38, 10.85, 36.59], [6.18, 8.87, 36.45], [1.62, 11.35, 35.78], [1.36, 8.52, 35.56], [3.22, 7.9, 34.88], [0.32, 9.98, 34.67], [5.31, 7.96, 34.63], [3.61, 10.02, 34.58], [3.95, 5.9, 34.49], [1.35, 10.77, 33.01], [2.34, 7.89, 33.1], [8.43, 8.83, 32.95], [6.37, 8.69, 33.0], [3.52, 10.84, 32.78], [4.78, 9.34, 32.03]], "largest_force_eV_per_A": 0.048}, "notes_on_the_results": {"warnings": ["In the slab of ZrO₂, the elements' potentials have shifted from the bulk's by amounts that differ by 0.36 eV, and their mean places its edges.", "The joined cell has rearranged, moving an atom of Se in As₂Se₃ by 1.7 Å, and another search could end elsewhere."]}, "run_times": ["structure search with the learned potential PET-MAD and D3 (280 atoms): 1,018 s on 16 vCPUs (AMD EPYC).", "r²SCAN+rVV10 potentials and edges of a bulk crystal in our DFT code, 2 runs (12 to 20 atoms): 7 to 8 s each on 16 vCPUs (AMD EPYC, Intel Xeon).", "HSE06 band edges of a bulk crystal in our DFT code, 2 runs (12 to 20 atoms): 8 to 35 s each on 16 vCPUs (AMD EPYC).", "r²SCAN+rVV10 relaxation of a slab in our DFT code, 5 runs (100 to 280 atoms): 173 to 1,572 s each on 16 vCPUs (AMD EPYC).", "r²SCAN+rVV10 single point of a slab in our DFT code, 2 runs (280 atoms): 404 to 450 s each on 60 vCPUs (AMD EPYC).", "r²SCAN+rVV10 single point of a slab in our DFT code, 3 runs (100 to 180 atoms): 161 to 179 s each on 16 vCPUs (AMD EPYC)."]}